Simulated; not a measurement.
{"material": "amorphous Si₈₇Sc₁₃ oxide", "family": "silicate, aluminate and oxynitride glasses", "design": {"Al": 0, "Mg": 0, "Sr": 0, "La": 0, "Y": 0, "Sc": 13, "Ta": 0, "Ti": 0, "nitrogen": 0}, "nominal_atomic_percent": {"Si": 29.64, "Sc": 4.43, "O": 65.93}, "method": "One small cell of this glass, which a learned potential quenched from the melt. r²SCAN in the DFT code relaxed the atoms without spin, in a cell whose volume the potential had set, and HSE06 was run on the result. A gap lies between a cell's highest filled and lowest empty levels at Γ, so tail and defect states count. The formation energy is from the elements' crystals and O₂ and N₂ molecules, with no correction. The quench is many orders of magnitude faster than any real melt's, and the glass has no hydrogen or pores, so a deposited film may be denser or lighter. This composition may crystallise or unmix when it is really melted.", "check_against_measurements": "None of these values has been checked against measurements.", "atoms_in_the_cell": {"O": 54, "Sc": 4, "Si": 24}, "shows_crystalline_order": false, "formation_energy_ev_per_atom": -3.002, "r2scan_gap_ev": 5.026, "hse06_gap_ev": 6.328, "relaxation": {"converged": true, "steps": 8, "energy_change_ev": -0.086, "largest_force_left_ev_per_angstrom": 0.044}, "structure_from_the_learned_potential": {"cubic_cell_side_angstrom": 10.691, "positions_angstrom": {"O": [[7.461, 9.486, 7.069], [7.452, 0.938, 5.177], [4.042, 5.264, 5.69], [2.93, 6.185, 9.425], [5.095, 2.246, 3.97], [0.544, 7.2, 4.682], [0.942, 4.933, 0.091], [4.801, 1.798, 9.392], [0.327, 5.771, 2.471], [1.504, 1.875, 0.108], [8.982, 6.155, 4.067], [4.729, 7.731, 0.735], [1.042, 7.568, 10.655], [9.41, 9.137, 5.086], [1.24, 8.803, 8.375], [5.003, 7.176, 7.542], [0.823, 9.356, 3.339], [2.857, 2.984, 2.091], [1.135, 1.07, 8.374], [5.049, 0.379, 5.873], [8.124, 1.763, 7.797], [9.062, 4.953, 0.892], [9.38, 7.615, 7.237], [5.162, 10.378, 0.39], [0.697, 3.224, 6.966], [3.006, 10.52, 4.355], [3.962, 4.002, 10.643], [3.165, 9.572, 2.001], [4.782, 4.633, 2.387], [3.383, 9.706, 6.966], [2.515, 7.221, 6.661], [9.182, 2.836, 5.614], [0.472, 10.181, 10.412], [6.489, 5.557, 3.997], [5.327, 2.201, 1.233], [2.833, 3.142, 8.392], [7.9, 3.583, 9.694], [5.177, 4.415, 8.495], [9.708, 1.639, 9.883], [0.42, 6.106, 8.544], [4.604, 7.873, 5.159], [1.102, 9.407, 5.934], [9.399, 4.998, 6.964], [7.173, 1.138, 10.246], [3.006, 9.324, 10.135], [7.337, 7.63, 5.456], [8.535, 6.09, 9.207], [0.183, 3.216, 1.903], [2.649, 1.554, 6.307], [6.42, 2.883, 6.053], [7.147, 7.602, 2.727], [6.568, 5.665, 0.159], [1.425, 0.933, 2.547], [0.26, 4.608, 4.826]], "Sc": [[5.669, 8.885, 6.484], [4.86, 6.143, 9.36], [5.139, 4.225, 4.466], [5.794, 6.429, 1.899]], "Si": [[5.61, 1.182, 10.673], [10.56, 5.929, 3.993], [10.258, 3.936, 6.102], [8.223, 2.029, 9.4], [2.053, 8.705, 7.019], [8.0, 5.06, 10.345], [8.47, 8.537, 6.278], [1.833, 2.261, 7.522], [7.514, 6.783, 4.05], [4.262, 3.43, 1.442], [4.03, 6.769, 6.213], [7.916, 2.115, 6.253], [0.5, 1.02, 9.865], [0.256, 8.774, 4.718], [2.13, 10.267, 3.025], [9.615, 6.216, 8.006], [5.928, 1.544, 5.115], [1.439, 8.968, 9.953], [10.616, 4.716, 1.319], [3.399, 0.229, 5.841], [1.397, 6.171, 9.837], [4.228, 3.324, 9.155], [4.056, 9.218, 0.68], [1.482, 2.27, 1.676]]}}, "structure_relaxed_by_dft": {"cubic_cell_side_angstrom": 10.691, "positions_angstrom": {"O": [[7.486, 9.443, 7.092], [7.453, 0.93, 5.201], [4.062, 5.238, 5.678], [2.93, 6.238, 9.46], [5.09, 2.232, 4.004], [0.565, 7.188, 4.666], [0.938, 4.937, 0.086], [4.809, 1.832, 9.371], [0.292, 5.787, 2.457], [1.488, 1.843, 0.133], [8.973, 6.139, 4.108], [4.713, 7.766, 0.799], [0.982, 7.563, 10.646], [9.424, 9.118, 5.074], [1.269, 8.772, 8.378], [5.009, 7.168, 7.537], [0.846, 9.368, 3.347], [2.837, 3.031, 2.06], [1.117, 1.079, 8.397], [5.071, 0.345, 5.877], [8.148, 1.763, 7.807], [9.05, 4.951, 0.873], [9.404, 7.569, 7.191], [5.134, 10.393, 0.365], [0.706, 3.183, 6.929], [2.99, 10.569, 4.389], [3.997, 4.033, 10.632], [3.17, 9.65, 2.026], [4.799, 4.638, 2.372], [3.4, 9.677, 6.964], [2.54, 7.188, 6.653], [9.175, 2.828, 5.587], [0.435, 10.17, 10.398], [6.473, 5.577, 3.972], [5.297, 2.204, 1.213], [2.787, 3.179, 8.435], [7.86, 3.583, 9.693], [5.134, 4.439, 8.444], [9.696, 1.669, 9.913], [0.452, 6.082, 8.517], [4.631, 7.849, 5.152], [1.125, 9.375, 5.938], [9.417, 4.955, 6.965], [7.159, 1.127, 10.243], [2.972, 9.31, 10.185], [7.332, 7.649, 5.436], [8.561, 6.071, 9.186], [0.162, 3.233, 1.898], [2.719, 1.551, 6.385], [6.423, 2.872, 6.068], [7.176, 7.594, 2.694], [6.564, 5.685, 0.112], [1.407, 0.983, 2.598], [0.271, 4.592, 4.802]], "Sc": [[5.672, 8.858, 6.484], [4.857, 6.144, 9.348], [5.154, 4.238, 4.434], [5.818, 6.45, 1.882]], "Si": [[5.594, 1.195, 10.659], [10.55, 5.923, 3.991], [10.268, 3.911, 6.079], [8.207, 2.034, 9.412], [2.076, 8.67, 7.023], [7.996, 5.066, 10.326], [8.481, 8.518, 6.265], [1.839, 2.254, 7.551], [7.513, 6.796, 4.04], [4.26, 3.448, 1.429], [4.05, 6.744, 6.193], [7.916, 2.12, 6.262], [0.474, 1.014, 9.881], [0.273, 8.767, 4.718], [2.125, 10.312, 3.052], [9.639, 6.187, 7.987], [5.931, 1.539, 5.133], [1.414, 8.958, 9.964], [10.599, 4.727, 1.306], [3.423, 0.218, 5.871], [1.391, 6.182, 9.838], [4.218, 3.344, 9.153], [4.039, 9.24, 0.712], [1.463, 2.293, 1.684]]}}, "run_times": ["a learned potential's quench at 7 K/ps in LAMMPS, 4 melts to a run, 4 runs (399 to 402 atoms): 4,146 to 4,238 s each on 4 vCPUs (AMD EPYC).", "a learned potential's quench of 6 small cells in LAMMPS (82 atoms): 272 s on 4 vCPUs (AMD EPYC).", "r²SCAN relaxation, 6 runs (80 to 82 atoms): 15 to 47 s each on 16 vCPUs (AMD EPYC).", "r²SCAN single point, 6 runs (80 to 82 atoms): 7 to 16 s each on 16 vCPUs (AMD EPYC, Intel Xeon).", "HSE06 single point, 6 runs (80 to 82 atoms): 12 to 45 s each on 16 vCPUs (AMD EPYC, Intel Xeon)."]}